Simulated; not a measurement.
{"series": "The ideal strength of corundum-type crystals in shear on (0 0 0 1) along [1 -1 0 0]", "what_changes": "the crystal", "about": "These values are gathered from the members' own records, and the series may have further members that aren't given here. A pair of members is compared in the methods that have both. The methods disagree on it if two put it in opposite orders, each by more than any stated margin, and it's otherwise too close to tell if one is within that margin. Signs are counted likewise. A percentage is null where the mean size is within the margin. Agreement between methods doesn't show that they're right.", "quantities": [{"quantity": "the peak stress, in GPa", "methods_and_checks": ["The ideal strength is the first peak of the true stress against the engineering strain, along a path that keeps the cell's periodicity and the symmetry that the load leaves. It is an upper bound for a crystal with no defects, and real ones usually fail far below it. Each functional followed its own path in VASP 6.6.1 (a patched build), but any value of HSE06's is an estimate from a single point. On the cases calculated so far, the main method missed its check against published measurements, most of them taken from abstracts or at second hand: a crystal's lowest limit in shear differed from the stress at an indenter's first pop-in by 38% (1.9 GPa) at the median of 22 crystals, and was the higher in 12, and the order was right in 83% of the pairs whose measurements differ by over 30%."], "members": [{"member": "corundum-type Al2O3", "r2SCAN": 17.6, "PBEsol": 17.3, "RPBE": 12.9, "HSE06": 17.0}, {"member": "corundum-type Ga2O3", "r2SCAN": 9.74, "PBEsol": 9.54, "RPBE": 5.89, "HSE06": 8.93}], "agreement": {"margin": 0.2, "all methods": {"on_each_member's_sign": {"agree": 2, "disagree": 0}, "on_each_pair's_order": {"agree": 1, "disagree": 0}}, "PBEsol against r2SCAN": {"on_each_member's_sign": {"agree": 2, "disagree": 0}, "on_each_pair's_order": {"agree": 1, "disagree": 0}, "mean_difference": -0.25, "mean_absolute_difference_as_percent_of_the_mean_size": 1.8, "mean_absolute_difference_in_changes_between_members_as_percent_of_their_mean_size": 1.3}, "RPBE against r2SCAN": {"on_each_member's_sign": {"agree": 2, "disagree": 0}, "on_each_pair's_order": {"agree": 1, "disagree": 0}, "mean_difference": -4.28, "mean_absolute_difference_as_percent_of_the_mean_size": 31.3, "mean_absolute_difference_in_changes_between_members_as_percent_of_their_mean_size": 10.8}, "HSE06 against r2SCAN": {"on_each_member's_sign": {"agree": 2, "disagree": 0}, "on_each_pair's_order": {"agree": 1, "disagree": 0}, "mean_difference": -0.705, "mean_absolute_difference_as_percent_of_the_mean_size": 5.2, "mean_absolute_difference_in_changes_between_members_as_percent_of_their_mean_size": 2.7}}}, {"quantity": "the strain at the peak, in per cent", "methods_and_checks": ["The ideal strength is the first peak of the true stress against the engineering strain, along a path that keeps the cell's periodicity and the symmetry that the load leaves. It is an upper bound for a crystal with no defects, and real ones usually fail far below it. Each functional followed its own path in VASP 6.6.1 (a patched build), but any value of HSE06's is an estimate from a single point. On the cases calculated so far, the main method missed its check against published measurements, most of them taken from abstracts or at second hand: a crystal's lowest limit in shear differed from the stress at an indenter's first pop-in by 38% (1.9 GPa) at the median of 22 crystals, and was the higher in 12, and the order was right in 83% of the pairs whose measurements differ by over 30%."], "members": [{"member": "corundum-type Al2O3", "r2SCAN": 17.5, "PBEsol": 18.8, "RPBE": 16.3}, {"member": "corundum-type Ga2O3", "r2SCAN": 21.0, "PBEsol": 21.0, "RPBE": 17.5}], "agreement": {"margin": 2.0, "all methods": {"on_each_member's_sign": {"agree": 2, "disagree": 0}, "on_each_pair's_order": {"agree": 0, "disagree": 0, "too_close_to_tell": 1}}, "PBEsol against r2SCAN": {"on_each_member's_sign": {"agree": 2, "disagree": 0}, "on_each_pair's_order": {"agree": 1, "disagree": 0}, "mean_difference": 0.65, "mean_absolute_difference_as_percent_of_the_mean_size": 3.4, "mean_absolute_difference_in_changes_between_members_as_percent_of_their_mean_size": 37.1}, "RPBE against r2SCAN": {"on_each_member's_sign": {"agree": 2, "disagree": 0}, "on_each_pair's_order": {"agree": 0, "disagree": 0, "too_close_to_tell": 1}, "mean_difference": -2.35, "mean_absolute_difference_as_percent_of_the_mean_size": 12.2, "mean_absolute_difference_in_changes_between_members_as_percent_of_their_mean_size": 65.7}}}]}